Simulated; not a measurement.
{"series": "Reactions of Si2H6 in the gas: abstraction at Si–H", "what_changes": "the other molecule", "about": "These values are gathered from the members' own records, and the series may have further members that aren't given here. A pair of members is compared in the methods that have both. The methods disagree on it if two put it in opposite orders, each by more than any stated margin, and it's otherwise too close to tell if one is within that margin. Signs are counted likewise. A percentage is null where the mean size is within the margin. Agreement between methods doesn't show that they're right.", "quantities": [{"quantity": "the reaction's enthalpy at 298 K, in kJ/mol", "methods_and_checks": ["Single points in def2-TZVPD in PySCF, on ωB97X-D3(BJ) structures (or in a few cases ωB97X-V's) that the learned potential OrbMol-v2 proposed, with harmonic thermal terms. Each is one reaction of free molecules in the gas, which was listed by rule, and the pair may react faster in another way. Against measurements on small molecules, ωB97M-V missed three of our five marks. Its reaction enthalpies are off by 7 kJ/mol on average (8%) in 27 cases with no transition metal, which passed, and by 20 (24%) in 14 with one, which missed. Its 16 rates of abstraction are off threefold on average, which passed. Its 12 other rates are off twentyfold, and their changes between like cases by 106%, which missed. The worst are its only two of transition metals: Ti(NMe2)4 with NH3 is ten million times too slow, for no known reason, and Fe(CO)4 with H2, which changes spin, 20,000 times too fast. Its 20 activation energies are off by 7 kJ/mol (42%), which missed. In that order CCSD(T), which lacks that Ti case, is off by 6%, 16%, elevenfold, eightfold and 21%. Four more cases have no calculated rate. Nearly all the rates are of silanes and germanes, and none is of Mo, W, Ru, Rh or Ir, nor of an exchange between centres, a silylation, an addition to an oxo or a transfer of O."], "members": [{"member": "Si2H6 + Br → SiH3SiH2 + HBr", "ωB97M-V": 16.3, "PW6B95-D3(BJ)": 6.7, "PBE0-D3(BJ)": -3.0, "r²SCAN-D4": -9.9}, {"member": "Si2H6 + H → SiH3SiH2 + H2", "ωB97M-V": -56.7, "PW6B95-D3(BJ)": -62.6, "PBE0-D3(BJ)": -60.7, "r²SCAN-D4": -73.6}], "agreement": {"margin": 4.0, "all methods": {"on_each_member's_sign": {"agree": 1, "disagree": 1}, "on_each_pair's_order": {"agree": 1, "disagree": 0}}, "PW6B95-D3(BJ) against ωB97M-V": {"on_each_member's_sign": {"agree": 2, "disagree": 0}, "on_each_pair's_order": {"agree": 1, "disagree": 0}, "mean_difference": -7.75, "mean_absolute_difference_as_percent_of_the_mean_size": 21.2, "mean_absolute_difference_in_changes_between_members_as_percent_of_their_mean_size": 5.1}, "PBE0-D3(BJ) against ωB97M-V": {"on_each_member's_sign": {"agree": 1, "disagree": 0, "too_close_to_tell": 1}, "on_each_pair's_order": {"agree": 1, "disagree": 0}, "mean_difference": -11.7, "mean_absolute_difference_as_percent_of_the_mean_size": 31.9, "mean_absolute_difference_in_changes_between_members_as_percent_of_their_mean_size": 21.0}, "r²SCAN-D4 against ωB97M-V": {"on_each_member's_sign": {"agree": 1, "disagree": 1}, "on_each_pair's_order": {"agree": 1, "disagree": 0}, "mean_difference": -21.5, "mean_absolute_difference_as_percent_of_the_mean_size": 59.0, "mean_absolute_difference_in_changes_between_members_as_percent_of_their_mean_size": 12.7}}}]}